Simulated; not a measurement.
{"material": "I4₁/a SrMoO₄(001) on I4/mcm AgAuF₄(100)", "family": "junctions of semiconductors and insulators", "design": {"substrate": "AgAuF4", "film": "SrMoO4", "fit": 1}, "method": "One abrupt interface between two stoichiometric slabs in vacuum, at 0 K, with the film strained to the substrate. Each crystal was relaxed beforehand in r²SCAN+rVV10 in VASP. The learned potential PET-MAD ranked its faces and endings, and with D3 chose the arrangement, and but for a ferromagnet set the film's thinning and inner displacements and each slab's far face, which DFT holds as they are. r²SCAN+rVV10 in our DFT code (PAW, 480 eV, dipole correction) relaxed up to 6 Å on each side of the interface, and the same atoms of each slab alone, for up to three pairs of endings. The values are those of the pair with the highest work of separation less what its two cuts cost in the potential. Band edges are those of the unstrained bulk crystals in HSE06, plus any spin–orbit shift from r²SCAN in VASP, lined up by the atoms' potentials in each slab's middle, and followed to the interface along any field there.", "check_against_measurements": {"summary": "The valence offsets were compared with published measurements on 103 pairs, whatever face was measured, and the conduction offsets on 40, many of them derived from measured gaps. They were 0.91 and 0.93 eV off (root mean square). Half of the valence offsets were within 0.38 eV, but 19 missed by over 1 eV, and the worst by 3.9 eV. Sorted afterwards, those with a face that is said to be made neutral by a partly filled plane, or with a warning of a field, did no better than predicting no change, and those with a gap of over 6 eV were about 1.2 eV off. The work and the dipole are unchecked. About a fifth of the library was added after this comparison: most of its magnets, ordered alloys and semimetals, every crystal of over 24 atoms, and those with Pr, Nd or a noble gas.", "properties": {"valence offset": {"bar": "missed, with a mean error in a change of 0.92 eV, against a bar of 0.35 and 1.76 for predicting no change", "least_change_taken_as_resolved": "0.95 eV"}, "conduction offset": {"bar": "missed, with a mean error in a change of 0.70 eV, against a bar of 0.35 and 1.42 for predicting no change", "least_change_taken_as_resolved": "0.95 eV"}}}, "known_limit": "Our DFT code often warns that a k-mesh, which is shifted off Γ, lacks the crystal's symmetry. For 107 bulk crystals with that warning, the HSE06 gaps were within 0.1 eV of VASP's. Its effect on the slabs is untested.", "warnings": ["Nothing tests whether the two crystals would react, or whether this interface could be grown. Other faces, endings or oxygen contents can give very different values."], "substrate": {"formula": "AgAuF4", "space_group": "I4/mcm", "lattice_lengths_A": [5.623, 5.623, 10.803], "face": "(100)", "cells_in_the_ending": 1, "outer_planes_before_relaxing": "F₄, Ag₂Au₂ at 1.0 Å, F₄ at 2.0 Å, F₄ at 2.8 Å", "hse06_gap_eV": 2.3, "spin_orbit_coupling_included": true, "bare_ionisation_energy_eV": 7.97, "bare_electron_affinity_eV": 5.67}, "film": {"formula": "SrMoO4", "space_group": "I4_1/a", "lattice_lengths_A": [5.392, 5.392, 11.893], "face": "(001)", "cells_in_the_ending": 1, "outer_planes_before_relaxing": "O₂, SrMo at 1.0 Å, O₂ at 2.0 Å, O₂ at 3.0 Å", "hse06_gap_eV": 5.18, "spin_orbit_coupling_included": true, "bare_ionisation_energy_eV": 8.2, "bare_electron_affinity_eV": 3.02}, "fit": "2 cells of SrMoO₄(001) on 1 of AgAuF₄(100), with [100] along [010], in 60.7 Å² and 180 atoms; the film is strained by +4.3% and +0.2% in the plane and −1.6% along its normal", "values": {"valence_offset_eV": -0.48, "conduction_offset_eV": 2.4, "work_of_separation_J_per_m2": 0.56, "shortest_distance_across_A": 2.28, "interface_dipole_eV": -0.24, "alignment": "straddling (type I), with the lower conduction edge in AgAuF₄ and the higher valence edge in AgAuF₄"}, "standard_errors": {}, "definitions": {"valence_offset_eV": "The film's valence edge less the substrate's.", "conduction_offset_eV": "The film's conduction edge less the substrate's.", "work_of_separation_J_per_m2": "The energy to part the interface into two relaxed slabs, with the film still strained.", "shortest_distance_across_A": "The shortest distance between an atom of the substrate and one of the film.", "interface_dipole_eV": "How far joining raises the film's levels against the substrate's, from where a common vacuum level puts them."}, "search": ["the learned potential PET-MAD, with D3's dispersion, relaxed 32 placings, and has a work of separation of 0.60 J/m² for this one", "AgAuF₄ ends, before relaxing and in one cell of its face, in F₄, Ag₂Au₂ at 1.0 Å, F₄ at 2.0 Å, F₄ at 2.8 Å", "SrMoO₄ ends, before relaxing and in one cell of its face, in O₂, SrMo at 1.0 Å, O₂ at 2.0 Å, O₂ at 3.0 Å"], "other_endings": [], "bonding": "shortest distance across 2.28 Å (O–Ag, the film's atom first); contacts within 1.17 times their covalent radii and 0.7 Å of both atoms' shortest: O–Ag 3.3 per nm² at 2.28–2.30 Å, Sr–F 4.9 per nm² at 2.60–2.76 Å", "structure": {"cell_A": [[5.623, 0.0, 0.0], [0.0, 10.803, 0.0], [0.0, 0.0, 56.0]], "symbols": "F F F F Ag Ag Au Au F F F F F F F F Ag Ag Au Au F F F F F F F F Ag Ag Au Au F F F F F F F F Ag Ag Au Au F F F F F F F F Ag Ag Au Au F F F F F F F F Ag Ag Au Au F F F F F F F F Ag Ag Au Au F F F F F F F F Ag Ag Au Au F F F F O O Sr Mo O O O O Sr Mo O O O O Sr Mo O O O O Sr Mo O O O O Sr Mo O O O O Sr Mo O O O O Sr Mo O O O O Sr Mo O O O O Sr Mo O O O O Sr Mo O O O O Sr Mo O O O O Sr Mo O O O O Sr Mo O O O O Sr Mo O O", "substrate_atoms": 96, "positions_from_the_learned_potential_A": [[1.2, 6.76, 6.73], [4.45, 9.42, 6.74], [1.19, 4.03, 6.74], [4.43, 1.35, 6.73], [2.81, 2.69, 7.71], [2.81, 8.1, 7.71], [0.16, 5.4, 7.63], [5.47, 10.8, 7.63], [4.7, 4.04, 8.54], [0.91, 1.36, 8.53], [4.72, 6.76, 8.53], [0.93, 9.44, 8.54], [3.75, 1.38, 9.59], [1.87, 4.01, 9.59], [3.76, 9.42, 9.59], [1.87, 6.78, 9.59], [0.0, 8.1, 10.5], [5.62, 2.7, 10.5], [2.78, 10.8, 10.56], [2.85, 5.4, 10.55], [1.8, 9.42, 11.53], [3.82, 6.78, 11.52], [1.8, 1.38, 11.52], [3.82, 4.02, 11.52], [0.98, 6.78, 12.42], [4.64, 9.42, 12.42], [0.98, 4.02, 12.42], [4.64, 1.38, 12.42], [2.81, 2.7, 13.41], [2.81, 8.1, 13.41], [5.62, 5.4, 13.41], [5.62, 0.0, 13.41], [4.64, 4.02, 14.39], [0.98, 1.38, 14.39], [4.64, 6.78, 14.39], [0.98, 9.42, 14.39], [3.79, 1.38, 15.24], [1.83, 4.02, 15.24], [3.79, 9.42, 15.24], [1.83, 6.78, 15.24], [5.62, 8.1, 16.22], [5.62, 2.7, 16.22], [2.81, 0.0, 16.22], [2.81, 5.4, 16.22], [1.83, 9.42, 17.2], [3.79, 6.78, 17.2], [1.83, 1.38, 17.2], [3.79, 4.02, 17.2], [0.98, 6.78, 18.05], [4.64, 9.42, 18.05], [0.98, 4.02, 18.05], [4.64, 1.38, 18.05], [2.81, 2.7, 19.03], [2.81, 8.1, 19.03], [5.62, 5.4, 19.03], [5.62, 0.0, 19.03], [4.64, 4.02, 20.01], [0.98, 1.38, 20.01], [4.64, 6.78, 20.01], [0.98, 9.42, 20.01], [3.79, 1.38, 20.86], [1.83, 4.02, 20.86], [3.79, 9.42, 20.86], [1.83, 6.78, 20.86], [5.62, 8.1, 21.84], [5.62, 2.7, 21.84], [2.81, 0.0, 21.84], [2.81, 5.4, 21.84], [1.83, 9.42, 22.83], [3.79, 6.78, 22.83], [1.83, 1.38, 22.83], [3.79, 4.02, 22.83], [1.06, 6.78, 23.74], [4.74, 9.37, 23.82], [0.91, 4.03, 23.73], [4.53, 1.32, 23.74], [2.75, 2.78, 24.69], [2.87, 8.16, 24.7], [0.01, 5.46, 24.71], [5.62, 0.06, 24.73], [4.56, 4.12, 25.67], [0.8, 1.6, 25.62], [4.81, 6.93, 25.7], [1.14, 9.59, 25.72], [3.28, 1.47, 26.55], [1.48, 4.43, 26.84], [4.5, 9.99, 27.23], [2.33, 7.01, 26.75], [0.27, 8.1, 27.59], [5.5, 2.66, 27.56], [2.82, 10.79, 27.73], [2.97, 5.38, 27.63], [2.65, 9.36, 29.05], [4.6, 6.14, 28.45], [1.08, 0.68, 28.28], [3.5, 3.79, 28.63], [5.16, 0.66, 49.27], [3.44, 3.74, 49.27], [1.49, 2.19, 48.3], [4.3, 10.3, 48.28], [3.0, 0.37, 47.38], [5.62, 4.02, 47.39], [5.59, 1.39, 46.41], [3.01, 3.0, 46.41], [1.49, 10.3, 45.45], [4.3, 2.2, 45.48], [3.53, 0.95, 44.48], [5.07, 3.44, 44.48], [2.26, 3.45, 43.5], [0.72, 0.94, 43.49], [4.3, 10.3, 42.52], [1.49, 2.19, 42.51], [0.19, 2.94, 41.54], [2.79, 1.45, 41.54], [2.79, 4.15, 40.58], [0.19, 0.24, 40.58], [4.3, 2.2, 39.59], [1.49, 10.3, 39.61], [0.72, 3.64, 38.62], [2.26, 0.75, 38.62], [5.07, 0.75, 37.65], [3.53, 3.64, 37.64], [1.49, 2.19, 36.67], [4.3, 10.3, 36.65], [3.0, 0.24, 35.69], [5.61, 4.15, 35.69], [5.62, 1.45, 34.72], [3.04, 2.95, 34.74], [1.49, 10.32, 33.71], [4.31, 2.19, 33.75], [3.56, 0.89, 32.82], [5.09, 3.44, 32.76], [2.34, 3.49, 31.86], [0.72, 0.92, 31.68], [4.33, 4.88, 30.8], [1.62, 2.21, 30.83], [0.5, 3.08, 29.76], [3.0, 1.48, 30.02], [5.16, 6.06, 49.27], [3.44, 9.14, 49.27], [1.49, 7.6, 48.3], [4.3, 4.9, 48.28], [3.0, 5.77, 47.38], [5.62, 9.43, 47.39], [5.59, 6.79, 46.41], [3.01, 8.4, 46.41], [1.49, 4.9, 45.45], [4.3, 7.6, 45.48], [3.53, 6.35, 44.48], [5.07, 8.84, 44.48], [2.26, 8.85, 43.5], [0.72, 6.34, 43.49], [4.3, 4.9, 42.52], [1.49, 7.6, 42.51], [0.19, 8.34, 41.54], [2.79, 6.86, 41.54], [2.79, 9.55, 40.58], [0.19, 5.64, 40.58], [4.3, 7.6, 39.59], [1.49, 4.9, 39.61], [0.72, 9.04, 38.62], [2.26, 6.15, 38.62], [5.07, 6.15, 37.65], [3.53, 9.04, 37.64], [1.49, 7.6, 36.67], [4.3, 4.9, 36.65], [3.0, 5.64, 35.69], [5.61, 9.56, 35.69], [5.56, 6.84, 34.75], [3.03, 8.35, 34.73], [1.49, 4.89, 33.74], [4.3, 7.59, 33.74], [3.49, 6.31, 32.8], [5.09, 8.87, 32.79], [2.31, 8.83, 31.85], [0.53, 6.36, 31.92], [4.3, 10.24, 30.82], [1.39, 7.58, 30.94], [0.18, 8.36, 29.9], [2.49, 6.62, 30.0]], "relaxed_positions_A": [[1.2, 6.76, 6.73], [4.45, 9.42, 6.74], [1.19, 4.03, 6.74], [4.43, 1.35, 6.73], [2.81, 2.69, 7.71], [2.81, 8.1, 7.71], [0.16, 5.4, 7.63], [5.47, 10.8, 7.63], [4.7, 4.04, 8.54], [0.91, 1.36, 8.53], [4.72, 6.76, 8.53], [0.93, 9.44, 8.54], [3.75, 1.38, 9.59], [1.87, 4.01, 9.59], [3.76, 9.42, 9.59], [1.87, 6.78, 9.59], [0.0, 8.1, 10.5], [5.62, 2.7, 10.5], [2.78, 10.8, 10.56], [2.85, 5.4, 10.55], [1.8, 9.42, 11.53], [3.82, 6.78, 11.52], [1.8, 1.38, 11.52], [3.82, 4.02, 11.52], [0.98, 6.78, 12.42], [4.64, 9.42, 12.42], [0.98, 4.02, 12.42], [4.64, 1.38, 12.42], [2.81, 2.7, 13.41], [2.81, 8.1, 13.41], [5.62, 5.4, 13.41], [5.62, 0.0, 13.41], [4.64, 4.02, 14.39], [0.98, 1.38, 14.39], [4.64, 6.78, 14.39], [0.98, 9.42, 14.39], [3.79, 1.38, 15.24], [1.83, 4.02, 15.24], [3.79, 9.42, 15.24], [1.83, 6.78, 15.24], [5.62, 8.1, 16.22], [5.62, 2.7, 16.22], [2.81, 0.0, 16.22], [2.81, 5.4, 16.22], [1.83, 9.42, 17.2], [3.79, 6.78, 17.2], [1.83, 1.38, 17.2], [3.79, 4.02, 17.2], [0.98, 6.78, 18.05], [4.64, 9.42, 18.05], [0.98, 4.02, 18.05], [4.64, 1.38, 18.05], [2.81, 2.7, 19.03], [2.81, 8.1, 19.03], [5.62, 5.4, 19.03], [5.62, 0.0, 19.03], [4.64, 4.02, 20.01], [0.98, 1.38, 20.01], [4.64, 6.78, 20.01], [0.98, 9.42, 20.01], [3.79, 1.38, 20.86], [1.83, 4.02, 20.86], [3.79, 9.42, 20.86], [1.83, 6.78, 20.86], [5.62, 8.1, 21.84], [5.62, 2.7, 21.84], [2.81, 0.0, 21.84], [2.81, 5.4, 21.84], [1.83, 9.42, 22.83], [3.79, 6.78, 22.83], [1.83, 1.38, 22.83], [3.79, 4.02, 22.83], [1.07, 6.81, 23.73], [4.73, 9.4, 23.76], [0.91, 4.06, 23.7], [4.52, 1.35, 23.7], [2.72, 2.81, 24.69], [2.89, 8.18, 24.7], [0.02, 5.48, 24.69], [5.61, 0.07, 24.68], [4.57, 4.14, 25.63], [0.79, 1.6, 25.59], [4.81, 6.96, 25.66], [1.13, 9.59, 25.63], [3.29, 1.48, 26.5], [1.46, 4.39, 26.78], [4.52, 9.98, 27.12], [2.27, 6.97, 26.67], [0.28, 8.11, 27.59], [5.48, 2.63, 27.55], [2.84, 10.77, 27.67], [2.95, 5.36, 27.57], [2.68, 9.32, 28.95], [4.57, 6.16, 28.33], [1.09, 0.64, 28.2], [3.51, 3.79, 28.55], [5.17, 0.64, 49.21], [3.45, 3.72, 49.21], [1.5, 2.18, 48.25], [4.31, 10.28, 48.23], [3.0, 0.35, 47.33], [5.62, 4.01, 47.34], [5.6, 1.37, 46.36], [3.02, 2.99, 46.36], [1.5, 10.28, 45.4], [4.31, 2.18, 45.42], [3.54, 0.93, 44.43], [5.08, 3.43, 44.43], [2.27, 3.43, 43.44], [0.73, 0.92, 43.44], [4.31, 10.28, 42.47], [1.5, 2.18, 42.45], [0.2, 2.92, 41.49], [2.8, 1.44, 41.49], [2.8, 4.14, 40.52], [0.2, 0.22, 40.52], [4.31, 2.18, 39.54], [1.5, 10.28, 39.56], [0.73, 3.63, 38.57], [2.27, 0.73, 38.57], [5.08, 0.73, 37.59], [3.54, 3.62, 37.59], [1.5, 2.18, 36.62], [4.31, 10.28, 36.6], [3.01, 0.22, 35.64], [5.62, 4.14, 35.64], [5.63, 1.44, 34.65], [3.05, 2.94, 34.68], [1.5, 10.3, 33.68], [4.32, 2.18, 33.7], [3.56, 0.89, 32.75], [5.1, 3.42, 32.69], [2.34, 3.47, 31.8], [0.75, 0.89, 31.6], [4.34, 4.87, 30.76], [1.64, 2.2, 30.77], [0.52, 3.07, 29.7], [3.01, 1.47, 29.95], [5.17, 6.05, 49.21], [3.45, 9.12, 49.21], [1.5, 7.58, 48.25], [4.31, 4.88, 48.23], [3.0, 5.75, 47.33], [5.62, 9.41, 47.34], [5.6, 6.77, 46.36], [3.02, 8.39, 46.36], [1.5, 4.88, 45.4], [4.31, 7.58, 45.42], [3.54, 6.33, 44.43], [5.08, 8.83, 44.43], [2.27, 8.84, 43.44], [0.73, 6.32, 43.44], [4.31, 4.88, 42.47], [1.5, 7.58, 42.45], [0.2, 8.32, 41.49], [2.8, 6.84, 41.49], [2.8, 9.54, 40.52], [0.2, 5.62, 40.52], [4.31, 7.58, 39.54], [1.5, 4.88, 39.56], [0.73, 9.03, 38.57], [2.27, 6.14, 38.57], [5.08, 6.14, 37.59], [3.54, 9.03, 37.59], [1.5, 7.58, 36.62], [4.31, 4.88, 36.6], [3.01, 5.62, 35.64], [5.62, 9.54, 35.64], [5.57, 6.82, 34.69], [3.03, 8.34, 34.66], [1.5, 4.87, 33.71], [4.3, 7.57, 33.7], [3.5, 6.3, 32.74], [5.1, 8.84, 32.73], [2.31, 8.82, 31.78], [0.55, 6.33, 31.86], [4.31, 10.23, 30.81], [1.41, 7.56, 30.89], [0.18, 8.34, 29.86], [2.51, 6.61, 29.94]], "largest_force_eV_per_A": 0.069}, "notes_on_the_results": {"warnings": ["In the slab of SrMoO₄, the elements' potentials have shifted from the bulk's by amounts that differ by 0.29 eV, and their mean places its edges."]}, "run_times": ["structure search with the learned potential PET-MAD and D3 (180 atoms): 670 s on 16 vCPUs (AMD EPYC).", "r²SCAN+rVV10 potentials and edges of a bulk crystal in our DFT code, 2 runs (12 atoms): 5 to 10 s each on 16 vCPUs (AMD EPYC, Intel Xeon).", "HSE06 band edges of a bulk crystal in our DFT code, 2 runs (12 atoms): 8 to 11 s each on 16 vCPUs (AMD EPYC).", "r²SCAN+rVV10 relaxation of a slab in our DFT code, 3 runs (84 to 180 atoms): 120 to 722 s each on 16 vCPUs (AMD EPYC, Intel Xeon).", "r²SCAN+rVV10 single point of a slab in our DFT code, 3 runs (84 to 180 atoms): 35 to 326 s each on 16 vCPUs (AMD EPYC, Intel Xeon)."]}